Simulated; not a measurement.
{"series": "Core-level shifts of the host's atoms around a guest on a site of In next to a vacancy of Zn in crystalline InGaZnO₄, with Ga and Zn ordered in rows", "what_changes": "the guest and the charge, and with them at times the shape or the kind of site", "about": "These values are gathered from the members' own records, and the series may have further members that aren't given here. A pair of members is compared in the methods that have both. The methods disagree on it if two put it in opposite orders, each by more than any stated margin, and it's otherwise too close to tell if one is within that margin. Signs are counted likewise. A percentage is null where the mean size is within the margin. Agreement between methods doesn't show that they're right.", "quantities": [{"quantity": "the O 1s shift of any O that is bonded to H, or else of the defect's own O, or else of the one whose bonds it changes most, or if our count of bonds finds none, of the one within 5.5 Å that has the largest initial-state shift, against its own site in the perfect crystal (or, if it's on none, the mean of the sites), in eV", "methods_and_checks": ["Each is a ΔSCF shift in VASP, with a whole core hole, on r²SCAN's structure in a cell of 168 sites, and is positive for a higher binding energy. A small v is a vacancy. This method missed its lab check: r²SCAN's shifts of hosts' atoms were a mean 56% off those measured for the same bonds at surfaces, at interfaces and in films, mostly too large at charged defects and too small at neutral ones, and its shifts of guests were 89% off. That of Si–H in silicon had the wrong sign, and no metal's line was checked."], "members": [{"member": "Hf_In–v_Zn(-1)", "note": "The O is on or near a site of its own, 2.0 Å from the nearest part of the defect, and has 1 Hf at 1.99 Å and 2 In at 2.10 to 2.11 Å. The site of In that holds Hf is of kind 1 of 2, which has 6 O at 2.17 to 2.23 Å in the perfect crystal.", "r²SCAN": -0.89, "HSE06": -0.9, "PBEsol": -0.85}, {"member": "Sn_In–v_Zn(-1)", "note": "The O is on or near a site of its own, 2.0 Å from the nearest part of the defect, and has 1 Sn at 2.02 Å and 2 In at 2.12 to 2.13 Å. The site of In that holds Sn is of kind 1 of 2, which has 6 O at 2.17 to 2.23 Å in the perfect crystal.", "r²SCAN": -0.58, "HSE06": -0.56, "PBEsol": -0.57}, {"member": "W_In–v_Zn(+1)", "note": "The O is on or near a site of its own, 1.8 Å from the nearest part of the defect, and has 1 W at 1.82 Å and 2 In at 2.24 to 2.28 Å. The site of In that holds W is of kind 1 of 2, which has 6 O at 2.17 to 2.23 Å in the perfect crystal. Another O shifts the other way, by -0.69 eV in r²SCAN.", "r²SCAN": 1.04, "HSE06": 1.13, "PBEsol": 0.95}], "agreement": {"margin": 0.1, "all methods": {"on_each_member's_sign": {"agree": 3, "disagree": 0}, "on_each_pair's_order": {"agree": 3, "disagree": 0}}, "HSE06 against r²SCAN": {"on_each_member's_sign": {"agree": 3, "disagree": 0}, "on_each_pair's_order": {"agree": 3, "disagree": 0}, "mean_difference": 0.0333, "mean_absolute_difference_as_percent_of_the_mean_size": 4.8, "mean_absolute_difference_in_changes_between_members_as_percent_of_their_mean_size": 5.2}, "PBEsol against r²SCAN": {"on_each_member's_sign": {"agree": 3, "disagree": 0}, "on_each_pair's_order": {"agree": 3, "disagree": 0}, "mean_difference": -0.0133, "mean_absolute_difference_as_percent_of_the_mean_size": 5.6, "mean_absolute_difference_in_changes_between_members_as_percent_of_their_mean_size": 6.7}}}]}